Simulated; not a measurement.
{"formula": "Mn3P4", "space_group": "C2/m", "property": "orbital make-up of the electronic states", "method": {"name": "r²SCAN, with Löwdin's projections of the states", "program": "our DFT code", "known_error": "In our tests on 61 crystals, our DFT code and VASP agreed within 0.05 eV on a centre and 1 point on a share nine times in ten, but another choice of orbitals often changes a share by 10 to 60% of itself, and typically moves a centre by 0.1 eV, or by 0.3 for an early metal's d and 0.7 for a metal's p."}, "notes": ["Our DFT code projects the states on free atoms' orbitals, made orthogonal by Löwdin's method, and our own script averages over energy, so counts and shares are approximate.", "A shell's centre is the mean energy of the middle 80% of its filled states, over all its element's atoms, and its marks are the means around their 10% and 90% points. Its count includes its share of the bonds, so a formally empty shell has one too.", "Energies are from the Fermi level, and states are counted down to −12 eV, or −17 for P 3p. A shell may have gaps between its marks, so its centre is a mean and needn't be a level. Weight in a distant band can pull a mark far out, and the centre too.", "Densities of states are of both spins, and are converged to about 5%, except beside narrow peaks and in dips. Those at the Fermi level are averaged over about 0.1 eV, so beside a steep edge they take in its tail.", "The rest of the states lies in shells that aren't named, such as most elements' outer s, or in no orbital, as between the atoms. Most metals' empty p shells aren't projected on, so their neighbours' counts and shares take in part of that weight.", "The remaining notes are on the crystal's structure and ground state.", "r²SCAN can give a metal moments that are too large, or that the real one lacks, and can choose the wrong order."], "structure": {"cell": {"a": 11.209, "b": 3.265, "c": 5.852, "beta": 117.17}, "sites": [["Mn", "2a", 0, 0, 0], ["Mn", "4i", 0.2603, 0, 0.3063], ["P", "4i", 0.0895, 0, 0.4485], ["P", "4i", 0.3558, 0, 0.0202]], "relaxed_in": "r²SCAN", "starting_structure": "a guess, made by putting other elements into another crystal's structure, and relaxing or resizing it with learned potentials"}, "values": {"filled_shells": {"Mn 3d": {"electrons_per_atom": 5.8, "centre_eV": -2.75, "lower_mark_eV": -5.3, "upper_mark_eV": -0.9}, "P 3p": {"electrons_per_atom": 3.6, "centre_eV": -4.09, "lower_mark_eV": -7.6, "upper_mark_eV": -1.4}}, "states_at_the_fermi_level_per_eV_per_atom": 0.31, "mean_states_per_eV_per_atom_in_ranges_from_the_fermi_level": {"−1.5 to 0 eV": 0.49, "−0.3 to 0 eV": 0.34, "0 to 0.3 eV": 0.28, "0 to 1.5 eV": 0.57}, "shares_at_the_fermi_level_percent": {"Mn 3d": 63, "P 3p": 29, "the rest": 9}, "states_at_the_fermi_level_per_eV_per_atom_of_its_element": {"Mn 3d": 0.45, "P 3p": 0.15}}, "ground_state": {"method": "r²SCAN", "program": "our DFT code", "energy_above_hull_meV_per_atom": 68, "magnetic_order": "antiferromagnetic"}, "notes_on_the_results": {"notes": ["Within 1.5 eV of the Fermi level the density of states, per eV and atom and averaged over about 0.1 eV, is highest (0.80) at +1.35 eV. Within 1.5 eV of the Fermi level it is lowest (0.26) at +0.20 eV."]}, "run_times": {"this_property": ["Our DFT code, r²SCAN single point with density of states (14 atoms, 264 k-points, 1,540-point k-mesh for the density of states, spin-polarised): 87 s on 16 vCPUs (AMD EPYC)."]}}